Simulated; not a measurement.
{"property": "nucleation of a metal on a surface: a small cluster, flat against heaped", "metal": "Ir", "atoms": 2, "substrate": "monolayer WSe₂", "series": ["Ir clusters on monolayer WSe₂, by the number of atoms", "Clusters of 2 atoms on monolayer WSe₂, by the metal", "Clusters of 2 Ir atoms, by the substrate"], "slab": "It's one free-standing layer. Its cell has 48 atoms.", "method": "Plane-wave PAW DFT, with a dipole correction, a 2×2 k-mesh and 0.03 eV of Gaussian smearing, from which the energies are extrapolated to none. r²SCAN+rVV10 (cutoff 570 eV) chose the structures. PBEsol (420 eV) and rev-vdW-DF2 (420 eV) relaxed those again wherever they give a value, with no wider search. Each of these has its own lattice constant. HSE06+D3(BJ) (420 eV) gives single points on r²SCAN+rVV10's structures. In the DFT code each final energy had a search for lower electronic states with collinear spins, which doesn't try every magnetic order. There is no spin–orbit, zero-point or thermal term, and no vibrations were calculated. The free atom is in each method's lowest state, which needn't be the real atom's.", "search": "The learned potentials PET-MAD-S v1.6.0 and PET-OMat-S v1.0.0 (with D3) and a third one relaxed 350 random, grown and altered starts, and any that split or came within 4.3 Å of its periodic image was dropped. r²SCAN+rVV10 at 450 eV on a 1×1 k-mesh shifted off Γ began to relax 17 of their low structures, and went on with 6, of which 3 had the full settings. A potential also chose some of the relaxations' steps, but every structure here ends on DFT's own forces (at most 0.06 eV/Å, or 0.08 in the other relaxed methods).", "definitions": "A cluster is heaped if an atom sits on top of others, or stands over 1.2 Å above one and clearly further from the slab, so an upright one counts. Any other is called flat, and can be tilted, puckered or even three-dimensional. Either may be a saddle. One under which a bond of the slab has parted counts apart, as reacted. Reactions, alloying and defects weren't searched for. But for their difference, the energies are of the lower of flat and heaped, and a positive binding is a gain.", "known_errors": "This method missed our own marks against measurements. In r²SCAN+rVV10, dimers' binding on metals had a median error of 47% (0.09 eV; always guessing the measured median gives 34%), too strong in 6 of 14, with the right sign in 10 of 11 changes over 0.1 eV. Lone atoms' binding, nearly all on metals, had a median error of 26% (0.53 eV; always guessing the measured median gives 15%), too strong in 21 of 26, with the right sign in 48 of 62 changes over 0.1 eV. Whether the flat cluster of six is the lower gave the observed wetting in 50 of 59 pairs, and wrongly said 'wets' in 9 and 'does not wet' in 0, while guessing that metals alone are wetted gets 50. No nitride, silica or passivated face was among these. A search of twice the effort from another seed, on 25 random pairs of this sort, ended over 0.1 eV lower for 8 of 129 structures and as much higher for 1 (by at most 1.2 eV, or 11% of that one's binding against free atoms). It found 6 forms that the first hadn't, and missed 3. With a denser mesh (and a metal one layer thicker) or a wider sheet, the binding per atom of 12 clusters of four against free atoms moved by at most 0.09 eV (2%). Heaped less flat moved by at most 0.11 eV (10% of its mean size), but for one case whose new search missed the lowest heap, by 2.0 eV.", "doubts": ["Some of these results are doubtful; see the notes after them."], "note": "Its flat form's atoms differ in height by 1.0 Å, so that form isn't a level layer.", "energies_eV": {"heaped less flat, for the whole cluster (positive if flat is lower)": {"r²SCAN+rVV10": -0.26, "PBEsol": -0.09, "rev-vdW-DF2": -0.17, "HSE06+D3(BJ)": -0.06}, "binding per atom, against lone adatoms": {"r²SCAN+rVV10": 0.66, "PBEsol": 0.45, "rev-vdW-DF2": 0.58, "HSE06+D3(BJ)": 0.47}, "binding of the last atom, against a lone adatom": {"r²SCAN+rVV10": 1.31, "PBEsol": 0.89, "rev-vdW-DF2": 1.17, "HSE06+D3(BJ)": 0.94}, "energy per atom over the bulk metal": {"r²SCAN+rVV10": 4.38, "PBEsol": 4.48, "rev-vdW-DF2": 4.29}, "binding per atom, against free atoms": {"r²SCAN+rVV10": 3.19, "PBEsol": 3.9, "rev-vdW-DF2": 3.42, "HSE06+D3(BJ)": 3.02}}, "agreement_on_the_sign": {"heaped less flat, for the whole cluster (positive if flat is lower)": "all 4 methods agree", "binding per atom, against lone adatoms": "all 4 methods agree"}, "changes_of_form": ["The methods' values for the heaped cluster are of unlike magnetic states, whose atoms' moments sum to 3.2 μB in r²SCAN+rVV10, 0.0 μB in PBEsol, 3.1 μB in rev-vdW-DF2 and 3.3 μB in HSE06+D3(BJ)."], "reacted_over_the_lowest_intact_in_r²SCAN+rVV10_eV": -2.53, "structures_in_r²SCAN+rVV10": {"surface_cell_ang": [[13.2, 0.0], [6.6, 11.43]], "flat": {"shape": "a line", "raised_atoms": 0, "distances_between_neighbours_ang": [2.41], "each_atom's_nearest_in_the_slab_ang": ["Se 2.32, Se 2.32, Se 2.52", "Se 2.47"], "heights_over_the_clean_slab's_highest_atom_but_H_ang": [1.19, 2.19], "largest_move_of_a_slab_atom_but_H_ang": 0.28, "bader_charge_e": -0.17, "atoms'_Hirshfeld_moments_muB": [0.1, 1.6], "moment_of_the_cell_muB": 2.0, "highest_filled_and_lowest_empty_level_on_the_mesh_from_the_vacuum_eV": [-4.86, -4.22], "binding_within_the_cluster_lifted_off_and_frozen_eV": 3.76, "binding_of_that_frozen_cluster_to_the_slab_eV": 2.37, "distance_to_its_periodic_image_ang": 11.4, "atoms_from_its_middle_ang": ["Ir -0.95 0.55 -0.50", "Ir 0.95 -0.55 0.50"], "nearest_slab_atoms_ang": ["Se 0.60 1.86 -1.62", "Se -1.31 -1.45 -1.62", "Se 2.01 -1.16 -1.64", "Se -2.92 1.69 -1.59", "W -1.20 0.69 -3.27"]}, "heaped": {"shape": "a line", "raised_atoms": 1, "distances_between_neighbours_ang": [2.29], "each_atom's_nearest_in_the_slab_ang": ["Se 4.15", "Se 2.42, Se 2.42, Se 2.42"], "heights_over_the_clean_slab's_highest_atom_but_H_ang": [3.68, 1.39], "largest_move_of_a_slab_atom_but_H_ang": 0.13, "bader_charge_e": -0.11, "atoms'_Hirshfeld_moments_muB": [2.3, 0.9], "moment_of_the_cell_muB": 4.0, "highest_filled_and_lowest_empty_level_on_the_mesh_from_the_vacuum_eV": [-5.01, -4.46], "binding_within_the_cluster_lifted_off_and_frozen_eV": 3.97, "binding_of_that_frozen_cluster_to_the_slab_eV": 2.42, "distance_to_its_periodic_image_ang": 13.2, "atoms_from_its_middle_ang": ["Ir 0.00 0.01 1.15", "Ir 0.00 -0.01 -1.15"], "nearest_slab_atoms_ang": ["Se 0.00 -2.02 -2.48", "Se -1.75 1.00 -2.48", "Se 1.75 1.01 -2.48", "W 0.00 0.00 -4.12"]}, "reacted": {"shape": "a line", "distances_between_neighbours_ang": [2.48], "each_atom's_nearest_in_the_slab_ang": ["Se 2.43, W 2.55, W 2.55, W 2.78", "Se 2.33, Se 2.40, Se 2.40"], "heights_over_the_clean_slab's_highest_atom_but_H_ang": [0.05, 1.18], "slab_bonds_parted": {"Se–W": 3}, "largest_move_of_a_slab_atom_but_H_ang": 2.48, "bader_charge_e": -0.34, "atoms'_Hirshfeld_moments_muB": [0.5, 0.4], "moment_of_the_cell_muB": 2.0, "highest_filled_and_lowest_empty_level_on_the_mesh_from_the_vacuum_eV": [-4.94, -4.67], "distance_to_its_periodic_image_ang": 11.4, "atoms_from_its_middle_ang": ["Ir -0.96 0.54 -0.57", "Ir 0.96 -0.54 0.57"], "nearest_slab_atoms_ang": ["Se -0.72 0.42 1.85", "Se 2.86 0.36 -0.59", "Se 1.12 -2.64 -0.59", "W -2.23 -0.69 -2.39", "W -0.52 2.28 -2.38", "W 0.99 -0.57 -2.20", "Se -3.83 0.30 -0.68", "Se -2.18 3.18 -0.68", "Se -2.20 -2.55 -0.68", "Se 1.11 3.19 -0.67"]}}, "states_in_HSE06+D3(BJ)": {"flat": {"moment_of_the_cell_muB": 2.0, "highest_filled_and_lowest_empty_level_on_the_mesh_from_the_vacuum_eV": [-4.95, -3.85]}, "heaped": {"moment_of_the_cell_muB": 4.0, "highest_filled_and_lowest_empty_level_on_the_mesh_from_the_vacuum_eV": [-5.25, -4.17]}, "clean slab": {"band_edges_from_the_vacuum_on_a_3x3_mesh_through_Gamma_eV": [-5.48, -3.44]}, "D3's_part_of_heaped_less_flat_which_can_jump_with_coordination_eV": 0.26}, "lone_adatom": {"binding_against_the_free_atom_eV": {"r²SCAN+rVV10": 2.54, "PBEsol": 3.45, "rev-vdW-DF2": 2.84, "HSE06+D3(BJ)": 2.55}, "in_r²SCAN+rVV10": {"each_atom's_nearest_in_the_slab_ang": ["Se 2.34, Se 2.34, Se 2.34"], "heights_over_the_clean_slab's_highest_atom_but_H_ang": [1.13], "largest_move_of_a_slab_atom_but_H_ang": 0.23, "bader_charge_e": -0.11, "atoms'_Hirshfeld_moments_muB": [0.6], "moment_of_the_cell_muB": 1.0, "highest_filled_and_lowest_empty_level_on_the_mesh_from_the_vacuum_eV": [-4.82, -4.46]}}, "free_atom's_unpaired_electrons": {"r²SCAN+rVV10": 3.0, "PBEsol": 3.0, "rev-vdW-DF2": 3.0, "HSE06+D3(BJ)": 3.0}, "bulk_metal_cohesive_energy_eV": {"r²SCAN+rVV10": 7.58, "PBEsol": 8.38, "rev-vdW-DF2": 7.71}, "clean_slab_in_r²SCAN+rVV10": {"band_edges_from_the_vacuum_on_a_3x3_mesh_through_Gamma_eV": [-5.35, -3.64]}, "notes_on_the_results": {"doubts": ["With 2 Ir a reacted structure lies lower in r²SCAN+rVV10, so the intact ones that the energies use are only metastable."]}, "run_times": ["relaxations with a learned potential, and not DFT, 6 runs (49 to 50 atoms): 1 to 11 s each on one shared H100.", "search for a cluster's structures on the learned potential PET-MAD-S v1.6.0, 2 runs (49 to 50 atoms): 88 to 287 s each on 8 vCPUs (AMD EPYC).", "search for a cluster's structures on the learned potential PET-OMat-S v1.0.0, 2 runs (49 to 50 atoms): 69 to 241 s each on 8 vCPUs (AMD EPYC, Intel Xeon).", "r²SCAN+rVV10 points of a first look at a cluster, in the DFT code, 12 runs (49 to 50 atoms): 163 to 378 s each on 8 vCPUs (AMD EPYC, Intel Xeon).", "r²SCAN+rVV10 points of a first look at a cluster (first steps chosen on PET-MAD-S v1.6.0, corrected to them), in the DFT code, 4 runs (49 to 50 atoms): 154 to 654 s each on 8 vCPUs (AMD EPYC, Intel Xeon).", "r²SCAN+rVV10 points of a first look at a cluster (first steps chosen on PET-OMat-S v1.0.0, corrected to them), in the DFT code, 6 runs (49 to 50 atoms): 153 to 1,047 s each on 8 vCPUs (AMD EPYC, Intel Xeon).", "r²SCAN+rVV10 points that relax a cluster (first steps chosen on PET-OMat-S v1.0.0, corrected to them), in the DFT code, 5 runs (50 atoms): 108 to 772 s each on 8 vCPUs (AMD EPYC, Intel Xeon).", "r²SCAN+rVV10 points that relax a cluster (first steps chosen on PET-MAD-S v1.6.0, corrected to them), in the DFT code, 2 runs (49 to 50 atoms): 117 to 147 s each on 8 vCPUs (AMD EPYC, Intel Xeon).", "r²SCAN+rVV10 points that relax a cluster, with the search for lower states (first steps chosen on PET-MAD-S v1.6.0, corrected to them), in the DFT code, 2 runs (49 to 50 atoms): 560 to 717 s each on 16 vCPUs (Intel Xeon).", "r²SCAN+rVV10 points that relax a cluster, with the search for lower states (first steps chosen on PET-OMat-S v1.0.0, corrected to them), in the DFT code, 2 runs (50 atoms): 419 to 1,487 s each on 16 vCPUs (AMD EPYC).", "PBEsol points that relax a cluster, with the search for lower states (first steps chosen on PET-MAD-S v1.6.0, corrected to them), in the DFT code, 2 runs (49 to 50 atoms): 260 to 438 s each on 16 vCPUs (Intel Xeon).", "rev-vdW-DF2 points that relax a cluster, with the search for lower states (first steps chosen on PET-MAD-S v1.6.0, corrected to them), in the DFT code, 2 runs (49 to 50 atoms): 145 to 264 s each on 16 vCPUs (AMD EPYC, Intel Xeon).", "HSE06+D3(BJ) single point of a cluster on its slab, with the search for lower states, in the DFT code, 2 runs (50 atoms): 2,188 to 2,982 s each on 32 vCPUs (Intel Xeon).", "r²SCAN+rVV10 single points of a cluster lifted off its slab, with the search for lower states, in the DFT code, 2 runs (2 atoms): 324 to 381 s each on 8 vCPUs (AMD EPYC, Intel Xeon).", "PBEsol points that relax a cluster, with the search for lower states (first steps chosen on PET-OMat-S v1.0.0, corrected to them), in the DFT code (50 atoms): 2,459 s on 16 vCPUs (Intel Xeon).", "rev-vdW-DF2 points that relax a cluster, with the search for lower states (first steps chosen on PET-OMat-S v1.0.0, corrected to them), in the DFT code (50 atoms): 711 s on 16 vCPUs (AMD EPYC).", "r²SCAN+rVV10 scan of a sheet's lattice constant in the DFT code (3 atoms): 15 s on 8 vCPUs (AMD EPYC).", "r²SCAN+rVV10 relaxation of a clean slab (48 atoms): 223 s on 16 vCPUs (AMD EPYC).", "test of whether clusters break a slab's bonds, on the learned potential PET-MAD-S v1.6.0 (52 atoms): 102 s on 4 vCPUs (AMD EPYC).", "test of whether clusters break a slab's bonds, on the learned potential PET-OMat-S v1.0.0 (52 atoms): 86 s on 4 vCPUs (AMD EPYC).", "drawing of a cluster's random starts, 14 runs (49 to 54 atoms): 2 to 3 s each on 4 vCPUs (AMD EPYC).", "PBEsol scan of a sheet's lattice constant in the DFT code (3 atoms): 18 s on 8 vCPUs (AMD EPYC).", "PBEsol relaxation of a clean slab, 2 runs (48 atoms): 10 to 51 s each on 16 vCPUs (AMD EPYC).", "rev-vdW-DF2 scan of a sheet's lattice constant in the DFT code (3 atoms): 22 s on 8 vCPUs (AMD EPYC).", "rev-vdW-DF2 relaxation of a clean slab, 2 runs (48 atoms): 14 to 85 s each on 16 vCPUs (AMD EPYC).", "HSE06+D3(BJ) single point of a cluster on its slab, with the search for lower states, in the DFT code (49 atoms): 52 s on one H200.", "r²SCAN+rVV10 single point of a clean slab, with the search for lower states, in the DFT code (48 atoms): 239 s on 16 vCPUs (AMD EPYC).", "r²SCAN+rVV10 states of a free atom in the DFT code (1 atoms): 242 s on 8 vCPUs (AMD EPYC).", "r²SCAN+rVV10 relaxation of a bulk metal in the DFT code (1 atoms): 12 s on 8 vCPUs (AMD EPYC).", "r²SCAN+rVV10 single point of a clean slab, for its band edges, in the DFT code (48 atoms): 7 s on one H200.", "PBEsol single point of a clean slab, with the search for lower states, in the DFT code (48 atoms): 54 s on 16 vCPUs (AMD EPYC).", "PBEsol states of a free atom in the DFT code (1 atoms): 30 s on 8 vCPUs (AMD EPYC).", "PBEsol relaxation of a bulk metal in the DFT code (1 atoms): 8 s on 8 vCPUs (AMD EPYC).", "rev-vdW-DF2 single point of a clean slab, with the search for lower states, in the DFT code (48 atoms): 63 s on 16 vCPUs (AMD EPYC).", "rev-vdW-DF2 states of a free atom in the DFT code (1 atoms): 164 s on 8 vCPUs (AMD EPYC).", "rev-vdW-DF2 relaxation of a bulk metal in the DFT code (1 atoms): 7 s on 8 vCPUs (AMD EPYC).", "HSE06+D3(BJ) single point of a clean slab, with the search for lower states, in the DFT code (48 atoms): 40 s on one H200.", "HSE06+D3(BJ) states of a free atom in the DFT code (1 atoms): 198 s on 8 vCPUs (AMD EPYC).", "HSE06+D3(BJ) single point of a clean slab, for its band edges, in the DFT code (48 atoms): 12 s on one H200."]}